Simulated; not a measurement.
{"material": "P6₃/mmc Nb₄AlC₃(0001) on Fddd SrN₆(011)", "family": "metals on semiconductors and insulators", "design": {"substrate": "SrN6", "film": "Nb4AlC3", "fit": 1}, "method": "One abrupt interface between two stoichiometric slabs in vacuum, at 0 K, with the film strained to the substrate. Indices are on the axes of each space group's standard setting. Each crystal was relaxed beforehand in r²SCAN+rVV10 in VASP. The learned potential PET-MAD ranked its faces and endings, and with D3 chose the arrangement, and but for magnetic metals and some other magnets set the film's thinning and inner displacements and each slab's far face, which DFT holds as they are. r²SCAN+rVV10 in our DFT code (PAW, 480 eV, dipole correction) relaxed up to 6 Å on each side of the interface, and the same atoms of each slab alone, for up to three pairs of endings. The values are those of the pair with the highest work of separation less the cost of its two cuts, which is the potential's less what the bare slabs gain in DFT. Band edges are those of the unstrained bulk crystals in HSE06, plus any spin–orbit shift from r²SCAN in VASP, lined up by the atoms' potentials in each slab's middle, and followed to the interface along any field there.", "check_against_measurements": {"summary": "The barriers were compared with published measurements on 249 pairs, whatever face was measured and with a pair's two barriers related by its measured gap, and were 0.45 eV off for electrons and 0.53 for holes (root mean square), with the largest misses on wide gaps. Their differences between two substrates under one metal beat predicting none, though for electrons only narrowly without the gaps of over 5 eV, but those between two metals on one substrate didn't: they were 0.44 eV off against 0.38, though 70% of those measured at 0.2 eV or more had the right sign. The works were compared with those of 62 pairs, mostly from liquid drops on ceramics or glass and then raised by 28% (the median by which the solid metals' calculated surface energies exceed their liquids' measured surface tensions), and were 0.76 J/m² too high on average, most of all on nitrides, SiC and diamond, and their differences were worse than predicting none (1.04 against 0.54 J/m²). The dipole is unchecked. Where two metals' barriers were calculated to differ by 0.65 eV or more, the measured difference was typically a third of that, so a ranking of metals is the calculation's, and may not hold in real contacts. The 25 electron barriers that were calculated at 0.6 eV or less, with 1.5 eV or more for holes, were 0.5 eV too low on average. About a fifth of the library was added after this comparison: most of its magnets, ordered alloys and semimetals, every crystal of over 24 atoms, and those with Pr, Nd or a noble gas. Eleven electron barriers with those metals, seven of them Cr's, were then 0.77 eV off, or 0.43 without Cr on BN, which was 2.2 eV too low. Three more were stopped unfinished.", "properties": {"electron barrier": {"bar": "missed, with an error in a change of substrate of 0.63 eV, against a bar of 0.40 and 1.31 for predicting no change", "least_change_taken_as_resolved": "0.65 eV"}, "hole barrier": {"bar": "missed, with an error in a change of substrate of 0.80 eV, against a bar of 0.40 and 1.71 for predicting no change", "least_change_taken_as_resolved": "0.8 eV"}}, "failed": {"a barrier's change between two metals on one substrate": "an error of 0.44 eV, against a bar of 0.40 and 0.38 for predicting no change", "work of separation": "an error in a change of 1.04 J/m², against a bar of 0.45 and 0.54 for predicting no change"}}, "known_limit": "Against measurements of liquid metals on crystals with a gap, this method's works of separation did worse than predicting no change. They are those of ideal, clean faces, and can be many times the measured ones, above all on diamond, SiC and nitrides. Our DFT code often warns that a k-mesh, which is shifted off Γ, lacks the crystal's symmetry. For 107 bulk crystals with that warning, the HSE06 gaps were within 0.1 eV of VASP's. Its effect on the slabs is untested.", "warnings": ["Nothing tests how far the two crystals would react in time, or whether this interface could be grown. Other faces, endings or oxygen contents can give very different values."], "caution": "Some of these results are doubtful; see the notes after them.", "substrate": {"formula": "SrN6", "space_group": "Fddd", "lattice_lengths_A": [6.105, 11.567, 11.611], "face": "(011)", "cells_in_the_ending": 1, "outer_planes_before_relaxing": "N₂, N₂ at 0.5 Å, N₂ at 1.1 Å, Sr₂ at 1.6 Å", "on_the_relaxed_bare_face": "each element's outermost atom lies at a depth of 0.0 Å for N and 1.5 Å for Sr", "hse06_gap_eV": 4.91, "r2scan_rvv10_gap_without_spin_orbit_coupling_eV": 4.04, "spin_orbit_coupling_included": true, "bare_ionisation_energy_eV": 7.14, "bare_electron_affinity_eV": 2.22}, "film": {"formula": "Nb4AlC3", "space_group": "P6_3/mmc", "lattice_lengths_A": [3.135, 3.135, 24.262], "face": "(0001)", "cells_in_the_ending": 1, "outer_planes_before_relaxing": "Nb, C at 1.2 Å, Nb at 2.5 Å", "on_the_relaxed_bare_face": "each element's outermost atom lies at a depth of 0.0 Å for Nb, 1.1 Å for C and 9.9 Å for Al", "note": "The lattice lengths are the unstrained crystal's, and the bare levels the strained film's.", "bare_work_function_eV": 4.58}, "fit": "12 cells of Nb₄AlC₃(0001) on 2 of SrN₆(011), with [11-20] along [100], in 100.1 Å² and 236 atoms; the film is strained by +0.6% and −2.6% in the plane and +1.0% along its normal", "values": {"electron_barrier_eV": 1.78, "hole_barrier_eV": 3.13, "work_of_separation_J_per_m2": 2.13, "shortest_distance_across_A": 2.03, "interface_dipole_eV": 0.58}, "standard_errors": {}, "definitions": {"electron_barrier_eV": "The substrate's conduction edge less the Fermi level.", "hole_barrier_eV": "The Fermi level less the substrate's valence edge.", "work_of_separation_J_per_m2": "The energy to part the interface into two relaxed slabs, with the film still strained.", "shortest_distance_across_A": "The shortest distance between an atom of the substrate and one of the film.", "interface_dipole_eV": "How far joining raises the film's levels against the substrate's, from where a common vacuum level puts them."}, "search": ["the learned potential PET-MAD, with D3's dispersion, relaxed 32 placings of 2 pairs of endings, and has a work of separation of 2.29 J/m² for this one", "SrN₆ ends, before relaxing and in one cell of its face, in N₂, N₂ at 0.5 Å, N₂ at 1.1 Å, Sr₂ at 1.6 Å", "Nb₄AlC₃ ends, before relaxing and in one cell of its face, in Nb, C at 1.2 Å, Nb at 2.5 Å"], "other_endings": [], "bonding": "shortest distance across 2.03 Å (Nb–N, the film's atom first); contacts within 1.17 times their covalent radii and 0.7 Å of both atoms' shortest: Nb–N 15.0 per nm² at 2.03–2.40 Å, Nb–Sr 1.0 per nm² at 3.82 Å", "structure": {"cell_A": [[6.105, 0.0, 0.0], [0.0, 16.39, 0.0], [0.0, 0.0, 44.8]], "symbols": "N N N N N N Sr Sr N N N N N N N N N N N N Sr Sr N N N N N N N N N N N N Sr Sr N N N N N N N N N N N N Sr Sr N N N N N N N N N N N N Sr Sr N N N N N N N N N N N N Sr Sr N N N N N N N N N N N N Sr Sr N N N N N N N N N N N N Sr Sr N N N N N N N N N N N N Sr Sr N N N N N N N N N N N N Sr Sr N N N N N N Al Nb C Nb C Nb C Nb Al Nb C Nb C Nb C Nb Al Nb C Nb C Nb C Nb Al Nb C Nb C Nb C Nb Al Nb C Nb C Nb C Nb Al Nb C Nb C Nb C Nb Al Nb C Nb C Nb C Nb Al Nb C Nb C Nb C Nb Al Nb C Nb C Nb C Nb Al Nb C Nb C Nb C Nb Al Nb C Nb C Nb C Nb Al Nb C Nb C Nb C Nb", "substrate_atoms": 140, "positions_from_the_learned_potential_A": [[0.57, 3.42, 6.74], [0.95, 7.52, 6.75], [1.55, 2.92, 7.09], [6.08, 7.01, 7.1], [2.57, 2.42, 7.46], [5.06, 6.51, 7.46], [4.59, 3.97, 8.23], [3.03, 8.06, 8.23], [5.19, 1.39, 8.72], [2.43, 5.48, 8.71], [6.1, 0.88, 9.25], [1.53, 4.98, 9.25], [0.91, 0.36, 9.76], [0.62, 4.45, 9.76], [3.69, 7.64, 10.77], [3.94, 3.55, 10.78], [4.58, 7.1, 11.3], [3.05, 3.01, 11.31], [5.47, 6.59, 11.86], [2.16, 2.49, 11.86], [1.53, 8.15, 12.33], [6.1, 4.05, 12.33], [2.16, 5.61, 12.79], [5.47, 1.51, 12.79], [3.05, 5.08, 13.35], [4.58, 0.98, 13.35], [3.94, 4.52, 13.89], [3.69, 0.42, 13.89], [0.64, 3.6, 14.87], [0.89, 7.69, 14.87], [1.53, 3.04, 15.4], [6.1, 7.14, 15.4], [2.41, 2.51, 15.96], [5.22, 6.6, 15.96], [4.58, 4.07, 16.42], [3.05, 8.16, 16.42], [5.22, 1.53, 16.89], [2.41, 5.63, 16.89], [6.1, 1.0, 17.45], [1.53, 5.09, 17.45], [0.89, 0.44, 17.98], [0.64, 4.54, 17.98], [3.69, 7.71, 18.96], [3.94, 3.61, 18.96], [4.58, 7.15, 19.5], [3.05, 3.05, 19.5], [5.47, 6.62, 20.06], [2.16, 2.52, 20.06], [1.53, 8.18, 20.52], [6.1, 4.08, 20.52], [2.12, 5.62, 21.15], [5.48, 1.54, 20.9], [3.04, 5.11, 21.65], [4.61, 1.03, 21.5], [3.98, 4.6, 22.14], [3.73, 0.52, 22.07], [0.41, 3.42, 23.28], [0.77, 7.87, 23.18], [1.43, 3.05, 23.72], [6.0, 7.29, 23.69], [2.45, 2.66, 24.16], [5.12, 6.73, 24.25], [4.47, 4.16, 24.67], [3.27, 0.26, 24.64], [5.14, 2.06, 26.29], [2.14, 5.69, 24.73], [5.21, 0.8, 26.72], [1.43, 5.5, 25.64], [2.16, 0.84, 26.84], [0.66, 5.4, 26.56], [0.57, 11.61, 6.74], [0.95, 15.71, 6.75], [1.55, 11.11, 7.09], [6.08, 15.2, 7.1], [2.57, 10.62, 7.46], [5.06, 14.7, 7.46], [4.59, 12.16, 8.23], [3.03, 16.26, 8.23], [5.19, 9.58, 8.72], [2.43, 13.68, 8.71], [6.1, 9.08, 9.25], [1.53, 13.17, 9.25], [0.91, 8.55, 9.76], [0.62, 12.64, 9.76], [3.69, 15.84, 10.77], [3.94, 11.75, 10.78], [4.58, 15.3, 11.3], [3.05, 11.2, 11.31], [5.47, 14.78, 11.86], [2.16, 10.69, 11.86], [1.53, 16.34, 12.33], [6.1, 12.25, 12.33], [2.16, 13.81, 12.79], [5.47, 9.71, 12.79], [3.05, 13.27, 13.35], [4.58, 9.18, 13.35], [3.94, 12.72, 13.89], [3.69, 8.62, 13.89], [0.64, 11.79, 14.87], [0.89, 15.89, 14.87], [1.53, 11.23, 15.4], [6.1, 15.33, 15.4], [2.41, 10.7, 15.96], [5.22, 14.8, 15.96], [4.58, 12.26, 16.42], [3.05, 16.36, 16.42], [5.22, 9.72, 16.89], [2.41, 13.82, 16.89], [6.1, 9.19, 17.45], [1.53, 13.29, 17.45], [0.89, 8.64, 17.98], [0.64, 12.73, 17.98], [3.69, 15.9, 18.96], [3.94, 11.81, 18.96], [4.58, 15.35, 19.5], [3.05, 11.25, 19.5], [5.47, 14.81, 20.06], [2.16, 10.72, 20.06], [1.53, 16.37, 20.52], [6.1, 12.28, 20.52], [2.14, 13.84, 21.13], [5.47, 9.73, 20.99], [3.05, 13.31, 21.63], [4.56, 9.23, 21.53], [3.97, 12.76, 22.09], [3.67, 8.68, 22.05], [0.66, 11.75, 23.12], [0.95, 16.27, 23.26], [1.57, 11.3, 23.7], [0.09, 15.62, 23.72], [2.47, 10.87, 24.32], [5.33, 15.0, 24.2], [4.67, 12.46, 24.54], [3.01, 8.32, 24.49], [5.22, 9.83, 24.94], [2.48, 14.06, 24.66], [5.24, 9.94, 26.1], [1.63, 13.57, 25.29], [2.23, 8.27, 26.93], [0.81, 13.02, 25.94], [3.7, 14.59, 38.06], [5.22, 15.51, 35.84], [5.22, 13.7, 34.65], [3.7, 14.62, 33.34], [5.22, 15.54, 32.02], [5.24, 13.76, 30.66], [3.7, 14.67, 29.35], [5.21, 15.66, 28.12], [5.23, 11.86, 38.06], [0.64, 12.78, 35.84], [0.64, 10.97, 34.65], [5.22, 11.89, 33.34], [0.64, 12.81, 32.0], [0.65, 11.02, 30.62], [5.22, 11.96, 29.35], [0.64, 12.9, 28.1], [0.65, 14.59, 38.06], [2.17, 15.51, 35.84], [2.17, 13.7, 34.65], [0.64, 14.62, 33.34], [2.17, 15.55, 32.01], [2.15, 13.74, 30.68], [0.63, 14.67, 29.31], [2.18, 15.68, 28.16], [2.18, 11.86, 38.06], [3.7, 12.78, 35.84], [3.7, 10.97, 34.65], [2.17, 11.89, 33.34], [3.7, 12.81, 32.0], [3.68, 11.01, 30.66], [2.17, 11.96, 29.3], [3.7, 12.89, 28.24], [3.7, 9.13, 38.06], [5.22, 10.05, 35.84], [5.22, 8.24, 34.65], [3.7, 9.16, 33.34], [5.22, 10.08, 31.98], [5.23, 8.24, 30.61], [3.68, 9.2, 29.33], [5.21, 10.15, 28.13], [5.23, 6.4, 38.06], [0.64, 7.32, 35.84], [0.64, 5.51, 34.65], [5.22, 6.43, 33.34], [0.65, 7.34, 31.99], [0.65, 5.53, 30.66], [5.23, 6.43, 29.33], [0.7, 7.42, 28.12], [0.65, 9.13, 38.06], [2.17, 10.05, 35.84], [2.17, 8.24, 34.65], [0.64, 9.16, 33.34], [2.17, 10.08, 31.99], [2.17, 8.26, 30.67], [0.66, 9.2, 29.32], [2.18, 10.02, 28.1], [2.18, 6.4, 38.06], [3.7, 7.32, 35.84], [3.7, 5.51, 34.65], [2.17, 6.43, 33.34], [3.7, 7.35, 31.99], [3.7, 5.53, 30.64], [2.17, 6.46, 29.3], [3.66, 7.43, 28.14], [3.7, 3.67, 38.06], [5.22, 4.59, 35.84], [5.22, 2.78, 34.65], [3.7, 3.7, 33.34], [5.23, 4.62, 32.0], [5.23, 2.84, 30.64], [3.73, 3.7, 29.28], [5.26, 4.71, 28.16], [5.23, 0.93, 38.06], [0.64, 1.85, 35.84], [0.64, 0.04, 34.65], [5.22, 0.96, 33.34], [0.65, 1.88, 31.99], [0.63, 0.05, 30.67], [5.23, 1.01, 29.38], [0.66, 1.81, 27.98], [0.65, 3.67, 38.06], [2.17, 4.59, 35.84], [2.17, 2.78, 34.65], [0.64, 3.7, 33.34], [2.18, 4.62, 32.0], [2.18, 2.82, 30.62], [0.65, 3.69, 29.27], [2.18, 4.62, 28.2], [2.18, 0.93, 38.06], [3.7, 1.85, 35.84], [3.7, 0.04, 34.65], [2.17, 0.96, 33.34], [3.7, 1.89, 32.0], [3.71, 0.05, 30.68], [2.16, 0.98, 29.46], [3.66, 1.85, 28.01]], "relaxed_positions_A": [[0.57, 3.42, 6.74], [0.95, 7.52, 6.75], [1.55, 2.92, 7.09], [6.08, 7.01, 7.1], [2.57, 2.42, 7.46], [5.06, 6.51, 7.46], [4.59, 3.97, 8.23], [3.03, 8.06, 8.23], [5.19, 1.39, 8.72], [2.43, 5.48, 8.71], [6.1, 0.88, 9.25], [1.53, 4.98, 9.25], [0.91, 0.36, 9.76], [0.62, 4.45, 9.76], [3.69, 7.64, 10.77], [3.94, 3.55, 10.78], [4.58, 7.1, 11.3], [3.05, 3.01, 11.31], [5.47, 6.59, 11.86], [2.16, 2.49, 11.86], [1.53, 8.15, 12.33], [6.1, 4.05, 12.33], [2.16, 5.61, 12.79], [5.47, 1.51, 12.79], [3.05, 5.08, 13.35], [4.58, 0.98, 13.35], [3.94, 4.52, 13.89], [3.69, 0.42, 13.89], [0.64, 3.6, 14.87], [0.89, 7.69, 14.87], [1.53, 3.04, 15.4], [6.1, 7.14, 15.4], [2.41, 2.51, 15.96], [5.22, 6.6, 15.96], [4.58, 4.07, 16.42], [3.05, 8.16, 16.42], [5.22, 1.53, 16.89], [2.41, 5.63, 16.89], [6.1, 1.0, 17.45], [1.53, 5.09, 17.45], [0.89, 0.44, 17.98], [0.64, 4.54, 17.98], [3.69, 7.71, 18.96], [3.94, 3.61, 18.96], [4.58, 7.15, 19.5], [3.05, 3.05, 19.5], [5.47, 6.62, 20.06], [2.16, 2.52, 20.06], [1.53, 8.18, 20.52], [6.1, 4.08, 20.52], [2.14, 5.63, 21.08], [5.47, 1.54, 20.84], [3.05, 5.1, 21.59], [4.6, 1.05, 21.46], [3.96, 4.55, 22.08], [3.75, 0.52, 22.06], [0.43, 3.38, 23.16], [0.81, 7.8, 23.04], [1.44, 2.96, 23.59], [6.04, 7.21, 23.55], [2.45, 2.57, 24.04], [5.16, 6.62, 24.07], [4.48, 4.08, 24.66], [3.19, 0.11, 24.63], [5.07, 1.89, 26.22], [2.15, 5.62, 24.71], [5.1, 0.66, 26.65], [1.35, 5.34, 25.51], [2.05, 0.81, 26.78], [0.53, 5.11, 26.36], [0.57, 11.61, 6.74], [0.95, 15.71, 6.75], [1.55, 11.11, 7.09], [6.08, 15.2, 7.1], [2.57, 10.62, 7.46], [5.06, 14.7, 7.46], [4.59, 12.16, 8.23], [3.03, 16.26, 8.23], [5.19, 9.58, 8.72], [2.43, 13.68, 8.71], [6.1, 9.08, 9.25], [1.53, 13.17, 9.25], [0.91, 8.55, 9.76], [0.62, 12.64, 9.76], [3.69, 15.84, 10.77], [3.94, 11.75, 10.78], [4.58, 15.3, 11.3], [3.05, 11.2, 11.31], [5.47, 14.78, 11.86], [2.16, 10.69, 11.86], [1.53, 16.34, 12.33], [6.1, 12.25, 12.33], [2.16, 13.81, 12.79], [5.47, 9.71, 12.79], [3.05, 13.27, 13.35], [4.58, 9.18, 13.35], [3.94, 12.72, 13.89], [3.69, 8.62, 13.89], [0.64, 11.79, 14.87], [0.89, 15.89, 14.87], [1.53, 11.23, 15.4], [6.1, 15.33, 15.4], [2.41, 10.7, 15.96], [5.22, 14.8, 15.96], [4.58, 12.26, 16.42], [3.05, 16.36, 16.42], [5.22, 9.72, 16.89], [2.41, 13.82, 16.89], [6.1, 9.19, 17.45], [1.53, 13.29, 17.45], [0.89, 8.64, 17.98], [0.64, 12.73, 17.98], [3.69, 15.9, 18.96], [3.94, 11.81, 18.96], [4.58, 15.35, 19.5], [3.05, 11.25, 19.5], [5.47, 14.81, 20.06], [2.16, 10.72, 20.06], [1.53, 16.37, 20.52], [6.1, 12.28, 20.52], [2.15, 13.86, 21.06], [5.46, 9.74, 20.92], [3.05, 13.3, 21.56], [4.57, 9.22, 21.47], [3.95, 12.71, 22.03], [3.69, 8.67, 22.01], [0.67, 11.7, 22.99], [0.93, 16.19, 23.14], [1.58, 11.21, 23.55], [0.07, 15.53, 23.56], [2.47, 10.74, 24.15], [5.3, 14.87, 23.98], [4.66, 12.33, 24.53], [3.03, 8.21, 24.5], [5.29, 9.71, 24.91], [2.5, 13.92, 24.68], [5.23, 9.82, 26.06], [1.6, 13.42, 25.25], [2.06, 8.22, 26.86], [0.74, 12.9, 25.85], [3.59, 14.53, 37.97], [5.11, 15.45, 35.75], [5.11, 13.64, 34.56], [3.58, 14.56, 33.25], [5.11, 15.48, 31.93], [5.11, 13.69, 30.56], [3.58, 14.61, 29.26], [5.09, 15.58, 28.04], [5.12, 11.8, 37.97], [0.53, 12.72, 35.75], [0.53, 10.91, 34.56], [5.11, 11.83, 33.25], [0.53, 12.75, 31.92], [0.54, 10.97, 30.55], [5.11, 11.89, 29.26], [0.55, 12.79, 28.08], [0.54, 14.53, 37.97], [2.06, 15.45, 35.75], [2.06, 13.64, 34.56], [0.53, 14.56, 33.25], [2.06, 15.48, 31.92], [2.05, 13.68, 30.58], [0.53, 14.6, 29.22], [2.07, 15.62, 28.08], [2.06, 11.8, 37.97], [3.58, 12.72, 35.75], [3.58, 10.91, 34.56], [2.06, 11.83, 33.25], [3.58, 12.76, 31.92], [3.57, 10.95, 30.56], [2.05, 11.87, 29.25], [3.56, 12.81, 28.16], [3.59, 9.06, 37.97], [5.11, 9.98, 35.75], [5.11, 8.17, 34.56], [3.58, 9.09, 33.25], [5.11, 10.02, 31.91], [5.11, 8.19, 30.55], [3.58, 9.13, 29.25], [5.11, 10.09, 28.09], [5.12, 6.33, 37.97], [0.53, 7.25, 35.75], [0.53, 5.44, 34.56], [5.11, 6.36, 33.25], [0.53, 7.29, 31.92], [0.53, 5.49, 30.59], [5.12, 6.37, 29.27], [0.57, 7.35, 28.05], [0.54, 9.06, 37.97], [2.06, 9.98, 35.75], [2.06, 8.17, 34.56], [0.53, 9.09, 33.25], [2.06, 10.01, 31.91], [2.06, 8.21, 30.58], [0.53, 9.13, 29.25], [2.06, 9.93, 28.02], [2.06, 6.33, 37.97], [3.58, 7.25, 35.75], [3.58, 5.44, 34.56], [2.06, 6.36, 33.25], [3.58, 7.29, 31.92], [3.59, 5.48, 30.56], [2.06, 6.4, 29.24], [3.55, 7.35, 28.08], [3.59, 3.6, 37.97], [5.11, 4.52, 35.75], [5.11, 2.71, 34.56], [3.58, 3.63, 33.25], [5.11, 4.55, 31.91], [5.12, 2.76, 30.55], [3.6, 3.66, 29.23], [5.17, 4.61, 28.11], [5.12, 0.87, 37.97], [0.53, 1.79, 35.75], [0.53, -0.02, 34.56], [5.11, 0.9, 33.25], [0.53, 1.83, 31.91], [0.52, -0.02, 30.57], [5.11, 0.95, 29.3], [0.58, 1.75, 27.97], [0.54, 3.6, 37.97], [2.06, 4.52, 35.75], [2.06, 2.71, 34.56], [0.53, 3.63, 33.25], [2.06, 4.55, 31.93], [2.06, 2.75, 30.56], [0.54, 3.63, 29.24], [2.04, 4.57, 28.15], [2.06, 0.87, 37.97], [3.58, 1.79, 35.75], [3.58, -0.02, 34.56], [2.06, 0.9, 33.25], [3.59, 1.83, 31.91], [3.59, -0.01, 30.58], [2.07, 0.93, 29.36], [3.54, 1.81, 27.97]], "largest_force_eV_per_A": 0.155}, "notes_on_the_results": {"warnings": ["The joined cell has rearranged, moving an atom of N in SrN₆ by 1.5 Å, and another search could end elsewhere.", "The crystals have begun to react or mix, and the values include that. These atoms have lost at least half of their shortest bonds to their own crystal, and are bonded to the other: 4 N of SrN₆ (from N to Nb)."]}, "run_times": ["structure search with the learned potential PET-MAD and D3 (236 atoms): 979 s on 16 vCPUs (AMD EPYC).", "r²SCAN+rVV10 potentials and edges of a bulk crystal in our DFT code (14 atoms): 7 s on 16 vCPUs (AMD EPYC).", "HSE06 band edges of a bulk crystal in our DFT code (14 atoms): 13 s on 16 vCPUs (AMD EPYC).", "r²SCAN+rVV10 relaxation of a slab in our DFT code, 3 runs (96 to 236 atoms): 97 to 3,223 s each on 16 vCPUs (Intel Xeon).", "r²SCAN+rVV10 single point of a slab in our DFT code, 3 runs (96 to 236 atoms): 72 to 615 s each on 16 vCPUs (Intel Xeon)."]}